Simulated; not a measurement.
{"formula": "Y4Cu6MnS10", "space_group": "P-1", "property": "effective masses", "method": {"name": "r²SCAN without spin–orbit coupling or phonons, as the bare bands' conductivity masses, averaged over each edge's carriers at 300 K", "program": "The DFT code and BoltzTraP2 26.3.1", "known_error": "We have no test on magnets, whose masses depend strongly on the functional."}, "notes": ["A carrier's mass is the harmonic mean over directions.", "The distance to the next band is the least at one k-point, among the states within 0.1 eV of the edge.", "The moments are held in their order, which a real crystal may have lost at 300 K. Another order, even of nearly the same energy, can halve or double a heavy mass.", "The remaining notes are on the crystal's structure and ground state.", "r²SCAN can choose the wrong magnetic order, or give one to a crystal that really has none."], "caution": "The crystal's structure or ground state is in some doubt; see the notes after the results.", "structure": {"cell": {"a": 6.428, "b": 7.026, "c": 8.669, "alpha": 83.98, "beta": 74.39, "gamma": 89.97}, "sites": [["Y", "2i", 0.2252, 0.4301, 0.6668], ["Y", "2i", 0.4293, 0.0866, 0.257], ["Cu", "2i", 0.0687, 0.842, 0.5497], ["Cu", "2i", 0.1494, 0.3949, 0.0727], ["Cu", "2i", 0.2785, 0.6939, 0.1546], ["Mn", "1a", 0, 0, 0], ["S", "2i", 0.0293, 0.9075, 0.283], ["S", "2i", 0.1773, 0.4055, 0.3344], ["S", "2i", 0.2093, 0.6879, 0.9035], ["S", "2i", 0.3676, 0.198, 0.9174], ["S", "2i", 0.4276, 0.7711, 0.5006]], "relaxed_in": "r²SCAN", "starting_structure": "a guess, made by putting other elements into another crystal's structure, and relaxing or resizing it with learned potentials"}, "values": {"electron_mass_mₑ": 1.1, "electron_masses_by_direction_mₑ": {"at 16° from [10−1]": 0.83, "at 16° from the normal to the ac plane": 1.1, "at 14° from [101]": 2.1}, "electron_density_of_states_mass_mₑ": 1.9, "effective_density_of_conduction_states_at_300_K_per_cm3": 6.5e+19, "distance_to_the_next_conduction_band_of_its_spin_eV": 0.06, "hole_mass_mₑ": 2.2, "hole_masses_by_direction_mₑ": {"at 21° from [101]": 1.1, "at 18° from b": 3.0, "at 18° from [11−1]": 6.7}, "hole_density_of_states_mass_mₑ": 3.4, "effective_density_of_valence_states_at_300_K_per_cm3": 1.6e+20, "distance_to_the_next_valence_band_of_its_spin_eV": 0.01}, "ground_state": {"method": "r²SCAN", "program": "dft", "energy_above_hull_meV_per_atom": 24, "magnetic_order": "antiferromagnetic"}, "notes_on_the_results": {"notes": ["The magnetic cell is twice as large as the crystal's primitive cell. That folds the bands, so the next band can be the same one, brought from another wavevector.", "The remaining notes are on the crystal's structure and ground state.", "Without a U, the gap in r²SCAN of a compound with moments on an open d shell can be several times too narrow."]}, "run_times": {"this_property": ["r²SCAN single point with band energies, 10 runs (42 atoms, 60 k-points, spin-polarised): from 59 s (bands at 1 k-point) to 5.1 min (bands at 160 k-points) on 16 vCPUs (AMD EPYC), summing to 32 min.", "BoltzTraP2, band interpolation and Boltzmann transport (42 atoms, 24 bands, 565 irreducible k-points): 10 s on 4 vCPUs (AMD EPYC).", "Together these used 8.4 vCPU-hours."]}}